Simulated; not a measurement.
{"property": "wetting of a surface by a metal: the energies of its first pseudomorphic layers", "metal": "Cu", "substrate": "Ti(0001)", "series": ["Whole layers on Ti(0001), by the metal", "Whole layers of Cu, by the substrate"], "slab": "The slab was cut from the bulk crystal, and its lowest 2 atoms are held. Its cell has 8 atoms.", "method": "Plane-wave PAW DFT, with a dipole correction, a 16×16 k-mesh and 0.15 eV of Gaussian smearing, from which the energies are extrapolated to none. r²SCAN+rVV10 (cutoff 450 eV) chose the structures. PBEsol (420 eV), rev-vdW-DF2 (420 eV) and RPBE (420 eV) relaxed those again wherever they give a value, with no wider search. Each of these has its own lattice constant, with r²SCAN+rVV10's c/a. In the DFT code each final energy had a search for lower electronic states with collinear spins, which doesn't try every magnetic order. There is no spin–orbit, zero-point or thermal term, and no vibrations were calculated. The free atom is in each method's lowest state, which needn't be the real atom's.", "search": "Each layer has one atom in the face's smallest cell. It was relaxed from each deep hollow of the best stack so far. Each method then relaxed the best again from a shifted start with no symmetry, while the other places may be saddles. The buried layer began as the first, with its atom and the substrate's top one swapped. The face's smallest cell allows nothing with a longer period, such as a slightly denser or looser layer, a dislocation, a ripple, or an alloy or antiferromagnetic order within a layer, any of which could lie lower. The clean face is unreconstructed too, which favours wetting where the real one reconstructs.", "definitions": "A layer's energy is the best stack's with it less the best without it, for each atom, over the unstrained bulk metal. If the first is negative, a whole layer is lower than large islands on this bare surface, so the metal wets it in equilibrium. If it's positive, this pseudomorphic layer alone doesn't wet.", "known_errors": "This method missed our own mark against measurements. In r²SCAN+rVV10 the first layer's sign gave the observed growth in 29 of 35 pairs, and wrongly said 'wets' in 1 and 'does not wet' in 5, while guessing that metals alone are wetted gets 29. Most of the latter misses are cobalt's. Real growth needn't be in equilibrium, and no nitride or carbide was among those pairs. On twelve of their own faces, metals' layers, which should be zero, were within 0.04 eV of it (about 1% of their cohesive energies). The smallest cell can hold a layer that isn't stable. Growing a stack layer by layer can miss a lower one. ", "doubts": ["Some of these results are doubtful; see the notes after them."], "layers'_energies_over_the_bulk_metal_eV": {"layer 1": {"r²SCAN+rVV10": -0.05, "PBEsol": -0.15, "rev-vdW-DF2": -0.24, "RPBE": -0.28}, "layer 2": {"r²SCAN+rVV10": 0.42, "PBEsol": 0.37, "rev-vdW-DF2": 0.31, "RPBE": 0.29}, "layer 3": {"r²SCAN+rVV10": 0.33, "PBEsol": 0.31, "rev-vdW-DF2": 0.26, "RPBE": 0.24}}, "agreement_on_the_sign": {"layer 1": "all 4 methods agree", "layer 2": "all 4 methods agree", "layer 3": "all 4 methods agree"}, "first_layer's_change_of_the_surface_energy_J_per_m2": {"r²SCAN+rVV10": -0.1, "PBEsol": -0.33, "rev-vdW-DF2": -0.52, "RPBE": -0.59}, "first_layer's_binding_against_free_atoms_eV": {"r²SCAN+rVV10": 4.18, "PBEsol": 4.23, "rev-vdW-DF2": 3.84, "RPBE": 3.32}, "first_layer_buried_under_the_substrate's_top_layer_over_lying_on_it_eV": {"r²SCAN+rVV10": 0.56, "PBEsol": 0.55, "rev-vdW-DF2": 0.58, "RPBE": 0.63}, "free_atom's_unpaired_electrons": {"r²SCAN+rVV10": 1.0, "PBEsol": 1.0, "rev-vdW-DF2": 1.0, "RPBE": 1.0}, "bulk_metal_cohesive_energy_eV": {"r²SCAN+rVV10": 4.14, "PBEsol": 4.08, "rev-vdW-DF2": 3.6, "RPBE": 3.04}, "in_r²SCAN+rVV10": {"surface_cell_ang": [[2.928, 0.0], [1.464, 2.536]], "bulk_metal": "fcc, with a = 3.561 Å", "principal_strains_of_the_layers_percent": {"against its own fcc (111)": [16.3, 16.3]}, "clean_slab": {"work_function_eV": 4.09}, "with 1 layer": {"neighbours_beneath_from_the_first_layer_up": ["3 Ti at 2.59 Å, and straight above Ti at a depth of 4.21 Å"], "top_layer's_other_places_over_this_one_eV": {"3 Ti at 2.59 Å": 0.03}, "Hirshfeld_moments_from_the_first_layer_up_muB": [0.0], "top_layer's_d_band_centre_within_-10_to_8_eV_of_the_Fermi_level_eV": -2.87, "work_function_eV": 3.7, "atoms_ang": ["Ti 0.000 0.000 2.000", "Ti 2.928 1.690 4.313", "Ti 0.000 0.000 6.679", "Ti 2.928 1.690 8.988", "Ti 0.000 0.000 11.296", "Ti 2.928 1.690 13.611", "Ti 0.000 0.000 15.952", "Ti 2.928 1.691 18.192", "Cu 4.392 2.536 20.158"]}, "with 2 layers": {"neighbours_beneath_from_the_first_layer_up": ["3 Ti at 2.68 Å, and straight above Ti at a depth of 4.31 Å", "3 Cu at 2.46 Å"], "top_layer's_other_places_over_this_one_eV": {"3 Cu at 2.46 Å, and straight above Ti at a depth of 3.85 Å": 0.0}, "Hirshfeld_moments_from_the_first_layer_up_muB": [0.0, 0.0], "top_layer's_d_band_centre_within_-10_to_8_eV_of_the_Fermi_level_eV": -2.11, "work_function_eV": 4.54, "atoms_ang": ["Ti 0.000 0.000 2.000", "Ti 2.928 1.690 4.313", "Ti 0.000 0.000 6.679", "Ti 2.928 1.691 8.986", "Ti 0.000 0.001 11.303", "Ti 2.928 1.691 13.602", "Ti 0.000 0.001 15.972", "Ti 2.928 1.692 18.208", "Cu 4.392 2.537 20.284", "Cu 5.856 3.382 22.072"]}, "with 3 layers": {"neighbours_beneath_from_the_first_layer_up": ["3 Ti at 2.66 Å, and straight above Ti at a depth of 4.30 Å", "3 Cu at 2.49 Å", "3 Cu at 2.42 Å, and straight above Ti at a depth of 5.62 Å"], "top_layer's_other_places_over_this_one_eV": {"3 Cu at 2.43 Å, and straight above Cu at a depth of 3.57 Å": 0.01}, "Hirshfeld_moments_from_the_first_layer_up_muB": [0.0, 0.0, 0.0], "top_layer's_d_band_centre_within_-10_to_8_eV_of_the_Fermi_level_eV": -2.16, "work_function_eV": 4.54, "atoms_ang": ["Ti 0.000 0.000 2.000", "Ti 2.928 1.690 4.313", "Ti 0.000 0.001 6.680", "Ti 2.928 1.693 8.985", "Ti 0.000 0.003 11.304", "Ti 2.928 1.694 13.600", "Ti 0.000 0.004 15.964", "Ti 2.928 1.695 18.207", "Cu 4.392 2.540 20.259", "Cu 5.856 3.385 22.090", "Cu 7.320 4.230 23.827"]}, "with the buried layer": {"top_atoms_ang": ["Ti 2.928 1.686 13.656", "Ti 0.000 -0.004 15.887", "Cu 2.928 1.686 17.982", "Ti 5.856 3.376 19.999"]}}, "notes_on_the_results": {"doubts": ["The clean slab is magnetic in r²SCAN+rVV10, PBEsol, rev-vdW-DF2 and RPBE, which may be an artefact, and the energies there include whatever of that magnetism the metal quenches."]}, "run_times": ["r²SCAN+rVV10 relaxation of a bulk metal in the DFT code, 2 runs (1 to 2 atoms): 8 to 12 s each on 8 vCPUs (AMD EPYC).", "r²SCAN+rVV10 relaxation of a clean slab (8 atoms): 199 s on 16 vCPUs (AMD EPYC).", "r²SCAN+rVV10 relaxation of whole layers, with the search for lower states, in the DFT code, 8 runs (9 to 11 atoms): 185 to 326 s each on 8 vCPUs (AMD EPYC).", "r²SCAN+rVV10 relaxation of whole layers from a shifted start, with no symmetry, in the DFT code, 4 runs (9 to 11 atoms): 117 to 196 s each on 8 vCPUs (AMD EPYC, Intel Xeon).", "PBEsol relaxation of a bulk metal in the DFT code, 2 runs (1 to 2 atoms): 7 to 9 s each on 8 vCPUs (AMD EPYC).", "PBEsol relaxation of a clean slab (8 atoms): 15 s on 16 vCPUs (AMD EPYC).", "PBEsol relaxation of whole layers, with the search for lower states, in the DFT code, 4 runs (9 to 11 atoms): 124 to 202 s each on 8 vCPUs (AMD EPYC).", "PBEsol relaxation of whole layers from a shifted start, with no symmetry, in the DFT code, 4 runs (9 to 11 atoms): 83 to 139 s each on 8 vCPUs (AMD EPYC).", "rev-vdW-DF2 relaxation of a bulk metal in the DFT code, 2 runs (1 to 2 atoms): 8 to 9 s each on 8 vCPUs (AMD EPYC).", "rev-vdW-DF2 relaxation of a clean slab (8 atoms): 16 s on 16 vCPUs (AMD EPYC).", "rev-vdW-DF2 relaxation of whole layers, with the search for lower states, in the DFT code, 4 runs (9 to 11 atoms): 105 to 215 s each on 8 vCPUs (AMD EPYC).", "rev-vdW-DF2 relaxation of whole layers from a shifted start, with no symmetry, in the DFT code, 4 runs (9 to 11 atoms): 68 to 232 s each on 8 vCPUs (AMD EPYC).", "RPBE relaxation of a bulk metal in the DFT code, 2 runs (1 to 2 atoms): 6 to 9 s each on 8 vCPUs (AMD EPYC).", "RPBE relaxation of a clean slab (8 atoms): 10 s on 16 vCPUs (AMD EPYC).", "RPBE relaxation of whole layers, with the search for lower states, in the DFT code, 4 runs (9 to 11 atoms): 137 to 215 s each on 8 vCPUs (AMD EPYC).", "RPBE relaxation of whole layers from a shifted start, with no symmetry, in the DFT code, 4 runs (9 to 11 atoms): 97 to 118 s each on 8 vCPUs (AMD EPYC, Intel Xeon).", "r²SCAN+rVV10 single point of a clean slab, with the search for lower states, in the DFT code (8 atoms): 87 s on 16 vCPUs (AMD EPYC).", "r²SCAN+rVV10 states of a free atom in the DFT code (1 atoms): 31 s on 8 vCPUs (AMD EPYC).", "PBEsol single point of a clean slab, with the search for lower states, in the DFT code (8 atoms): 73 s on 16 vCPUs (AMD EPYC).", "PBEsol states of a free atom in the DFT code (1 atoms): 11 s on 8 vCPUs (AMD EPYC).", "rev-vdW-DF2 single point of a clean slab, with the search for lower states, in the DFT code (8 atoms): 48 s on 16 vCPUs (AMD EPYC).", "rev-vdW-DF2 states of a free atom in the DFT code (1 atoms): 23 s on 8 vCPUs (AMD EPYC).", "RPBE single point of a clean slab, with the search for lower states, in the DFT code (8 atoms): 84 s on 16 vCPUs (AMD EPYC).", "RPBE states of a free atom in the DFT code (1 atoms): 11 s on 8 vCPUs (AMD EPYC)."]}